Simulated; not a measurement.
{"property": "segregation of a dopant, solute or vacancy to a planar fault", "host": "SiC", "host_structure": "zinc-blende", "fault": "coherent twin boundary on (1 1 1)", "guest": "interstitial Li, at a charge of +1", "series": ["Interstitials at the coherent twin boundary on (1 1 1) in zinc-blende SiC"], "definition": "A segregation energy is that of the cell with the guest at a site, less that with it at the reference, 7.2 Å from the fault's middle. A negative one means that the fault binds the guest. The twin is a rotated one, which keeps the crystal's polarity. The cell has a uniform background of opposite charge, and no free carriers. The record is for this charge alone, which needn't be the stable one. The fault is polar: in r²SCAN an electron's potential energy steps by +0.128 eV across it, as the height rises towards the cation face. So a positive guest lies 0.128 eV higher anywhere below the fault, until free carriers screen the step. Its energies are shifted to count from the crystal on the other side, with the repeated cell's own field taken out. Every method takes r²SCAN's step, so they agree more than they otherwise would.", "method": "r²SCAN, with plane waves and PAW, in a fixed periodic cell of 336 sites, in which the faults lie 18 Å apart and the guest 10.7 Å from its images. The learned potential PET-MAD, which knows no charge, relaxed 36 starts, in the empty spheres and bonds near the fault and far from it. r²SCAN relaxed every atom from 19 starts, among them the potential's lowest forms, shaken and without symmetry. The plane waves faded out smoothly about a cutoff of 390 eV, with Gaussian smearing of 0.01 eV, and energies are taken to zero width. The k-mesh was 2×2×1, shifted off Γ. The DFT code's search for lower electronic states ran on each final structure, and included magnetic ones. HSE06 and PBEsol repeated the main sites as single points on r²SCAN's structures, at 390 and 390 eV. The structures were scaled by 1.000 for PBEsol, which brings the pure host to that functional's own volume. There is no spin–orbit coupling, and no vibration or temperature. Neighbours are listed out to 2.30 Å, or to 1.22 times the nearest one's distance if that is more.", "known_errors": "No segregation energy has been checked against a measurement. Wider or longer cells moved ten guests' energies by 0.003 eV (3%) on average, and at most by 0.019. A search with about three times the starts, and harder shakes, changed one of 32 cases drawn at random by over 0.01 eV: an interstitial H, by 0.08. None of those guests had a lone pair.", "segregation_energy_on_the_lowest_site_found_in_the_fault's_own_layers_eV": {"r2SCAN": 0.119, "HSE06": 0.122, "PBEsol": 0.121}, "agreement": "The methods agree on the sign. They span 0.003, or 2% of their mean size.", "lowest_site_near_the_fault": {"height_ang": 2.83, "segregation_energy_eV": {"r2SCAN": 0.008, "HSE06": 0.006, "PBEsol": 0.011}}, "sites": [{"height_ang": 0.17, "segregation_energy_eV": {"r2SCAN": 0.286}, "r2SCAN": {"neighbours_ang": "3 C at 1.940, 3 Si at 2.203, 3 Si at 2.337", "bader_charge_e": 0.83, "gap_on_a_mesh_that_misses_the_band_edges_eV": 2.0}}, {"height_ang": -2.21, "segregation_energy_eV": {"r2SCAN": 0.119, "HSE06": 0.122, "PBEsol": 0.121}, "r2SCAN": {"neighbours_ang": "4 C at 1.890, 6 Si at 2.266", "bader_charge_e": 0.82, "gap_on_a_mesh_that_misses_the_band_edges_eV": 1.91}}, {"height_ang": 2.21, "segregation_energy_eV": {"r2SCAN": 1.433}, "r2SCAN": {"neighbours_ang": "4 Si at 2.037, 3 C at 2.159, 3 C at 2.164", "bader_charge_e": 0.81, "gap_on_a_mesh_that_misses_the_band_edges_eV": 1.98}}, {"height_ang": 2.83, "segregation_energy_eV": {"r2SCAN": 0.008, "HSE06": 0.006, "PBEsol": 0.011}, "r2SCAN": {"neighbours_ang": "4 C at 1.890, 6 Si at 2.265", "bader_charge_e": 0.81, "gap_on_a_mesh_that_misses_the_band_edges_eV": 1.94}}, {"height_ang": -2.83, "segregation_energy_eV": {"r2SCAN": 1.545}, "r2SCAN": {"neighbours_ang": "4 Si at 2.038, 3 C at 2.158, 3 C at 2.167", "bader_charge_e": 0.81, "gap_on_a_mesh_that_misses_the_band_edges_eV": 1.89}}, {"height_ang": -4.72, "segregation_energy_eV": {"r2SCAN": 0.128}, "r2SCAN": {"neighbours_ang": "4 C at 1.890, 6 Si at 2.265", "bader_charge_e": 0.81, "gap_on_a_mesh_that_misses_the_band_edges_eV": 1.86}}, {"height_ang": 4.72, "segregation_energy_eV": {"r2SCAN": 1.431}, "r2SCAN": {"neighbours_ang": "4 Si at 2.037, 3 C at 2.159, 3 C at 2.167", "bader_charge_e": 0.81, "gap_on_a_mesh_that_misses_the_band_edges_eV": 1.88}}, {"height_ang": -7.24, "role": "the reference", "stands_at_eV": 0.128, "r2SCAN": {"neighbours_ang": "4 C at 1.890, 6 Si at 2.265", "bader_charge_e": 0.81, "gap_on_a_mesh_that_misses_the_band_edges_eV": 1.83}}, {"height_ang": 7.86, "segregation_energy_eV": {"r2SCAN": 0.0}, "r2SCAN": {"neighbours_ang": "4 C at 1.890, 6 Si at 2.265", "bader_charge_e": 0.81, "gap_on_a_mesh_that_misses_the_band_edges_eV": 1.83}}, {"height_ang": -7.86, "segregation_energy_eV": {"r2SCAN": 1.558}, "r2SCAN": {"neighbours_ang": "4 Si at 2.037, 3 C at 2.160, 3 C at 2.166", "bader_charge_e": 0.81, "gap_on_a_mesh_that_misses_the_band_edges_eV": 1.83}}], "clean_fault_r2SCAN": {"energy_mJ_per_m2": -2.4, "expansion_along_the_normal_ang": 0.007, "volume_for_each_site_ang3": 10.34}, "perfect_crystal_r2SCAN": {"space_group": "F-43m (216)", "unstrained_cell_to_which_the_indices_refer": {"a_ang": 4.356, "b_ang": 4.356, "c_ang": 4.356, "alpha": 90.0, "beta": 90.0, "gamma": 90.0}, "bulk_modulus_at_fixed_shape_and_sites_GPa": 227, "unstrained_gap_eV": 1.72}, "structures_r2SCAN": {"about": "The atoms are those nearest the guest, in Å from it, with z along the fault's normal.", "cell_ang": [[9.241, -5.336, 0.0], [0.0, 10.671, 0.0], [0.0, 0.0, 35.227]], "at_a_height_of_-2.21_ang": ["Li 0.000 0.000 0.000", "C -1.543 -0.891 0.630", "C 0.000 1.782 0.630", "C 1.543 -0.891 0.630", "C 0.000 0.000 -1.891", "Si -1.599 -0.924 -1.310", "Si 0.000 1.847 -1.310", "Si 1.599 -0.924 -1.310", "Si -1.599 0.923 1.316", "Si 0.000 -1.846 1.317", "Si 1.599 0.923 1.316"], "at_the_reference": ["Li 0.000 0.000 0.000", "C -1.543 -0.891 0.631", "C 0.000 1.781 0.631", "C 1.543 -0.891 0.631", "C 0.000 0.000 -1.891", "Si -1.599 -0.923 -1.310", "Si 0.000 1.847 -1.310", "Si 1.599 -0.923 -1.310", "Si 1.600 0.924 1.312", "Si 0.000 -1.847 1.312", "Si -1.600 0.924 1.312"]}, "run_times": ["r²SCAN relaxation of the perfect crystal, in the DFT code (2 atoms): 8 s on 8 vCPUs (AMD EPYC).", "r²SCAN relaxation of a fault, with single points of it and of the perfect crystal, in the DFT code, 2 runs (28 to 56 atoms): 40 to 128 s each on 16 vCPUs (AMD EPYC).", "a search of a guest's sites and forms on the learned potential PET-MAD (336 atoms): 268 s on 16 vCPUs (Intel Xeon).", "r²SCAN runs of the wide cell without a guest, in the DFT code, 2 runs (336 atoms): 26 to 84 s each on 16 vCPUs (AMD EPYC, AMD EPYC 9755).", "r²SCAN relaxation and single point of a guest at one site, in the DFT code, 19 runs (337 atoms): 236 to 985 s each on 16 vCPUs (AMD EPYC, Intel Xeon).", "HSE06 single points on r²SCAN's structures, in the DFT code (337 atoms): 50 s on one H100.", "PBEsol search for the perfect crystal's volume, in the DFT code (2 atoms): 3 s on 8 vCPUs (AMD EPYC).", "PBEsol single points on r²SCAN's structures, in the DFT code, 3 runs (337 atoms): 232 to 291 s each on 16 vCPUs (AMD EPYC 9755, Intel Xeon)."]}